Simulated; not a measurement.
{"series": "Pairs of an interstitial H with a defect on a site of Al in α-Al2O3, at the charge +2", "what_changes": "the partner", "about": "These values are gathered from the members' own records, and the series may have further members that aren't given here. A pair of members is compared in the methods that have both. The methods disagree on it if two put it in opposite orders, each by more than any stated margin, and it's otherwise too close to tell if one is within that margin. Signs are counted likewise. A percentage is null where the mean size is within the margin. Agreement between methods doesn't show that they're right.", "quantities": [{"quantity": "the relaxation volume with the Fermi level tied to the conduction band's edge, in Å³", "methods_and_checks": ["Plane-wave PAW DFT, from supercells' stresses, with each method on its own lattice. Against measurements, and as a share of their mean size, HSE06 missed the volumes of 12 dopants in Si, Ge, GaAs and diamond by 20% on average, the pressure shifts of 16 levels in Si, Ge, GaAs and InP by 19%, and the traceless dipoles of 6 defects in Si and diamond by 26%, with every clear sign right. Most of those levels' shifts are largely the band's own. No other host was checked, and so no oxide or nitride."], "members": [{"member": "C on a site of Al"}, {"member": "Ca on a site of Al", "HSE06": 33.5, "DD-r²SCAN": 33.0, "r²SCAN": 32.8}, {"member": "Hf on a site of Al", "note": "In the search this pair lay above its separated parts at every Fermi level, so it isn't bound, and would last only while they can't move.", "HSE06": 33.0, "DD-r²SCAN": 32.2, "r²SCAN": 32.5}, {"member": "Mg on a site of Al", "HSE06": 26.6, "DD-r²SCAN": 26.0, "r²SCAN": 25.6}, {"member": "Si on a site of Al", "note": "In the search this pair lay above its separated parts at every Fermi level, so it isn't bound, and would last only while they can't move.", "HSE06": 17.8, "DD-r²SCAN": 17.3, "r²SCAN": 17.6}, {"member": "Zn on a site of Al", "HSE06": 27.6, "DD-r²SCAN": 27.0, "r²SCAN": 26.5, "HSEsol": 26.3}, {"member": "Zr on a site of Al", "note": "In the search this pair lay above its separated parts at every Fermi level, so it isn't bound, and would last only while they can't move.", "HSE06": 33.1, "DD-r²SCAN": 32.5, "r²SCAN": 32.9}]}]}